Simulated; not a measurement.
{"formula": "Fr2HgF4", "space_group": "I4/mmm", "property": "Bader charges", "method": {"name": "r²SCAN, with Bader's analysis of the density", "program": "our DFT code", "known_error": "In our tests on over 100 crystals, our DFT code's and VASP's mean charges of an element differed by 0.01 e in the median, and by about 0.3 e at most, in perchlorates, where our DFT code's match a calculation with all the electrons."}, "notes": ["A Bader charge is not an oxidation state: in a salt it's usually smaller, and in an alloy it also counts how the atoms share the space.", "Our own script averages the atoms' charges, and gives any maximum of the density on a bond between two like atoms of a non-metal or metalloid to those atoms.", "The values leave out spin–orbit coupling.", "The remaining notes are on the crystal's structure and ground state.", "Nearly all the compounds of Fr from which the hull is built are copies of like elements' compounds, so a missing competing phase is likelier than usual.", "The gap of a halide in r²SCAN is typically 25 to 35% too narrow, by our tests.", "With spin–orbit coupling a gap in r²SCAN is usually too narrow, so it needn't be nearer the real one than the gap without."], "structure": {"cell": {"a": 4.682, "c": 14.849}, "sites": [["Fr", "4e", 0, 0, 0.3559], ["Hg", "2a", 0, 0, 0], ["F", "4c", 0, 0.5, 0], ["F", "4e", 0, 0, 0.1505]], "relaxed_in": "r²SCAN", "starting_structure": "a guess, made by putting other elements into another crystal's structure, with its cell estimated from like compounds, by learned potentials and a fit to DFT's volumes"}, "values": {"mean_charges_e": {"Fr": 0.93, "Hg": 1.27, "F": -0.78}, "mean_basin_volumes_Å3": {"Fr": 39.9, "Hg": 17.5, "F": 16.0}}, "ground_state": {"method": "r²SCAN", "program": "our DFT code", "energy_above_hull_meV_per_atom": 0, "magnetic_order": "none"}, "run_times": {"this_property": ["Our DFT code, r²SCAN single point with Bader charges (7 atoms, 243 k-points): 8 s on 4 vCPUs (AMD EPYC)."]}}